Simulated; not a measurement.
{"material": "P4₂/nmc HfO₂(100) on I23 Bi₁₂SiO₂₀(110)", "family": "junctions of semiconductors and insulators", "design": {"substrate": "Bi12SiO20", "film": "HfO2 P4_2/nmc", "fit": 1}, "method": "One abrupt interface between two stoichiometric slabs in vacuum, at 0 K, with the film strained to the substrate. Indices are on the axes of each space group's standard setting. Each crystal was relaxed beforehand in r²SCAN+rVV10 in VASP. The learned potential PET-MAD ranked its faces and endings, and with D3 chose the arrangement, and but for magnetic metals and some other magnets set the film's thinning and inner displacements and each slab's far face, which DFT holds as they are. r²SCAN+rVV10 in our DFT code (PAW, 480 eV, dipole correction) relaxed up to 6 Å on each side of the interface, and the same atoms of each slab alone, for up to three pairs of endings. The values are those of the pair with the highest work of separation less the cost of its two cuts, which is the potential's less what the bare slabs gain in DFT. Band edges are those of the unstrained bulk crystals in HSE06, plus any spin–orbit shift, lined up by the atoms' potentials in each slab's middle, and followed to the interface along any field there. The spin–orbit shifts of Bi₁₂SiO₂₀ are HSE06's own, on that build. They're how far the whole zone's edges move, against the mean potential, when the coupling is turned on. The spin–orbit shifts of HfO₂ are from r²SCAN in VASP.", "check_against_measurements": {"summary": "The valence offsets were compared with published measurements on 103 pairs, whatever face was measured, and the conduction offsets on 40, many of them derived from measured gaps. They were 0.91 and 0.93 eV off (root mean square). Half of the valence offsets were within 0.38 eV, but 19 missed by over 1 eV, and the worst by 3.9 eV. Sorted afterwards, those with a face that is said to be made neutral by a partly filled plane, or with a warning of a field, did no better than predicting no change, and those with a gap of over 6 eV were about 1.2 eV off. The work and the dipole are unchecked. About a fifth of the library was added after this comparison: most of its magnets, ordered alloys and semimetals, every crystal of over 24 atoms, and those with Pr, Nd or a noble gas.", "properties": {"valence offset": {"bar": "missed, with a mean error in a change of 0.92 eV, against a bar of 0.35 and 1.76 for predicting no change", "least_change_taken_as_resolved": "0.95 eV"}, "conduction offset": {"bar": "missed, with a mean error in a change of 0.70 eV, against a bar of 0.35 and 1.42 for predicting no change", "least_change_taken_as_resolved": "0.95 eV"}}}, "warnings": ["Only those faces of Bi₁₂SiO₂₀ that have small cells were tried, so it may have one of lower energy.", "Nothing tests how far the two crystals would react in time, or whether this interface could be grown. Other faces, endings or oxygen contents can give very different values."], "caution": "Some of these results are doubtful; see the notes after them.", "substrate": {"formula": "Bi12SiO20", "space_group": "I23", "lattice_lengths_A": [10.07, 10.07, 10.07], "face": "(110)", "cells_in_the_ending": 1, "outer_planes_before_relaxing": "Bi, O₄ at 0.9 Å, Bi₂ at 1.3 Å, O₂ at 1.9 Å (the cut goes through a plane of Bi₂, and leaves it partly filled, with Bi)", "on_the_relaxed_bare_face": "each element's outermost atom lies at a depth of 0.0 Å for Bi, 0.3 Å for O and 3.3 Å for Si", "hse06_gap_eV": 3.2, "r2scan_rvv10_gap_without_spin_orbit_coupling_eV": 2.82, "spin_orbit_coupling_included": true, "bare_ionisation_energy_eV": 6.2, "bare_electron_affinity_eV": 3.0}, "film": {"formula": "HfO2", "space_group": "P4_2/nmc", "lattice_lengths_A": [3.564, 3.564, 5.152], "face": "(100)", "cells_in_the_ending": 1, "outer_planes_before_relaxing": "HfO₂, HfO₂ at 1.8 Å", "on_the_relaxed_bare_face": "each element's outermost atom lies at a depth of 0.0 Å for O and 0.3 Å for Hf", "note": "The lattice lengths are the unstrained crystal's, and the bare levels the strained film's.", "hse06_gap_eV": 6.3, "r2scan_rvv10_gap_without_spin_orbit_coupling_eV": 5.16, "spin_orbit_coupling_included": true, "bare_ionisation_energy_eV": 6.98, "bare_electron_affinity_eV": 0.68}, "fit": "4 cells of HfO₂(100) on 1 of Bi₁₂SiO₂₀(110), with [02-1] along [1-1-1], in 71.7 Å² and 231 atoms; the film is strained by −0.1% and −2.3% in the plane and +0.6% along its normal", "values": {"valence_offset_eV": -0.83, "conduction_offset_eV": 2.28, "work_of_separation_J_per_m2": 1.52, "shortest_distance_across_A": 2.1, "interface_dipole_eV": -0.04, "alignment": "straddling (type I), with the lower conduction edge in Bi₁₂SiO₂₀ and the higher valence edge in Bi₁₂SiO₂₀"}, "standard_errors": {}, "definitions": {"valence_offset_eV": "The film's valence edge less the substrate's.", "conduction_offset_eV": "The film's conduction edge less the substrate's.", "work_of_separation_J_per_m2": "The energy to part the interface into two relaxed slabs, with the film still strained.", "shortest_distance_across_A": "The shortest distance between an atom of the substrate and one of the film.", "interface_dipole_eV": "How far joining raises the film's levels against the substrate's, from where a common vacuum level puts them."}, "search": ["the learned potential PET-MAD, with D3's dispersion, relaxed 32 placings, and has a work of separation of 1.54 J/m² for this one", "Bi₁₂SiO₂₀ ends, before relaxing and in one cell of its face, in Bi, O₄ at 0.9 Å, Bi₂ at 1.3 Å, O₂ at 1.9 Å (the cut goes through a plane of Bi₂, and leaves it partly filled, with Bi)", "HfO₂ ends, before relaxing and in one cell of its face, in HfO₂, HfO₂ at 1.8 Å"], "other_endings": [], "bonding": "shortest distance across 2.10 Å (Hf–O, the film's atom first); contacts within 1.17 times their covalent radii and 0.7 Å of both atoms' shortest: Hf–O 5.6 per nm² at 2.10–2.21 Å, O–Bi 1.4 per nm² at 2.19 Å", "structure": {"cell_A": [[8.721, 0.0, 0.0], [-2.907, 8.222, 0.0], [0.0, 0.0, 53.76]], "symbols": "Bi O O O O Bi Bi O O O Bi Bi Bi O Si O O O O O Bi Bi Bi O O O Bi Bi O O O O Bi Bi O O O O Bi Bi O O O Bi Bi Bi O Si O O O O O Bi Bi Bi O O O Bi Bi O O O O Bi Bi O O O O Bi Bi O O O Bi Bi Bi O Si O O O O O Bi Bi Bi O O O Bi Bi O O O O Bi Hf O O Hf O O Hf O O Hf O O Hf O O Hf O O Hf O O Hf O O Hf O O Hf O O Hf O O Hf O O Hf O O Hf O O Hf O O Hf O O Hf O O Hf O O Hf O O Hf O O Hf O O Hf O O Hf O O Hf O O Hf O O Hf O O Hf O O Hf O O Hf O O Hf O O Hf O O Hf O O Hf O O Hf O O Hf O O Hf O O Hf O O Hf O O Hf O O Hf O O Hf O O Hf O O Hf O O Hf O O", "substrate_atoms": 99, "positions_from_the_learned_potential_A": [[3.47, 3.19, 6.61], [1.59, 1.89, 6.9], [2.06, 4.57, 7.21], [1.92, 7.92, 7.29], [-1.05, 3.58, 7.43], [2.67, 0.12, 7.76], [6.58, 5.4, 7.8], [4.86, 4.26, 7.95], [3.65, 1.93, 8.4], [5.26, 7.29, 8.67], [0.71, 3.27, 8.41], [2.71, 6.47, 8.53], [5.87, 1.79, 8.89], [0.63, 5.91, 9.05], [5.8, 8.16, 9.92], [2.39, 8.22, 9.99], [6.92, 5.02, 9.89], [1.66, 0.06, 9.82], [8.1, 1.47, 9.93], [5.29, 2.65, 10.76], [-0.1, 6.06, 10.98], [5.06, 4.82, 11.06], [2.81, 2.0, 11.29], [5.4, 7.44, 11.34], [0.61, 4.08, 11.56], [2.28, 6.17, 11.81], [2.86, 8.16, 12.1], [-0.75, 2.69, 12.31], [3.64, 0.46, 12.45], [6.44, 4.75, 12.64], [3.53, 3.5, 12.69], [1.15, 1.62, 12.75], [-1.99, 7.75, 13.45], [2.15, 4.82, 13.55], [4.05, 5.73, 14.25], [7.94, 0.39, 14.3], [-0.58, 3.54, 14.35], [2.13, 7.7, 14.54], [5.69, 4.3, 14.69], [3.83, 1.31, 14.89], [2.13, 0.14, 15.21], [6.55, 6.06, 15.4], [2.36, 3.33, 15.71], [3.83, 7.39, 15.71], [-0.04, 2.27, 15.92], [-0.04, 6.02, 16.03], [6.55, 1.7, 16.2], [2.91, 4.11, 17.06], [-0.53, 4.11, 17.06], [4.05, 0.87, 17.06], [4.56, 4.11, 17.06], [2.36, 5.67, 17.06], [-0.58, 6.74, 17.92], [5.69, 1.96, 18.08], [2.15, 0.71, 18.2], [5.69, 6.07, 18.4], [2.36, 3.33, 18.4], [3.53, 8.19, 18.71], [-0.58, 2.05, 18.9], [-0.04, 4.04, 19.22], [2.15, 6.8, 19.43], [6.55, 4.57, 19.58], [3.53, 0.64, 19.76], [-2.28, 7.62, 19.81], [4.05, 5.73, 19.87], [3.83, 3.64, 20.57], [7.97, 0.71, 20.67], [1.15, 1.62, 21.37], [2.13, 4.5, 21.42], [2.33, 7.65, 21.47], [-0.78, 3.58, 21.66], [2.78, 0.19, 21.81], [6.73, 5.42, 22.01], [5.07, 4.2, 22.34], [3.56, 1.92, 22.67], [5.16, 7.37, 22.72], [0.94, 3.24, 22.81], [2.83, 6.41, 23.08], [5.73, 1.86, 23.17], [0.69, 6.0, 23.35], [5.73, 8.22, 24.01], [2.45, 8.15, 24.39], [-1.71, 5.06, 24.21], [-1.35, 8.22, 23.93], [8.14, 1.55, 23.9], [5.5, 2.65, 25.08], [-0.35, 6.38, 25.13], [5.05, 4.86, 25.44], [2.93, 1.54, 25.73], [5.28, 7.53, 25.4], [0.55, 4.59, 25.97], [3.44, 6.22, 27.12], [6.26, 0.05, 26.56], [-0.89, 2.89, 26.19], [4.02, 0.28, 27.13], [6.49, 4.52, 26.99], [3.27, 3.6, 25.96], [1.19, 2.06, 27.0], [2.01, 4.4, 27.49], [6.37, 3.84, 46.83], [4.26, 3.94, 47.15], [5.65, 5.9, 47.09], [3.49, 2.84, 45.51], [5.62, 2.77, 45.27], [-1.64, 4.84, 45.25], [6.58, 4.14, 43.33], [4.57, 4.38, 43.33], [6.03, 6.43, 43.48], [3.7, 3.14, 41.63], [5.76, 2.97, 41.63], [-1.51, 5.02, 41.63], [6.61, 4.17, 39.84], [4.55, 4.34, 39.84], [6.01, 6.4, 39.84], [3.7, 3.14, 38.05], [5.76, 2.97, 38.05], [-1.51, 5.02, 38.05], [6.61, 4.17, 36.25], [4.55, 4.34, 36.25], [6.01, 6.4, 36.25], [3.7, 3.14, 34.46], [5.76, 2.97, 34.46], [-1.51, 5.02, 34.46], [6.64, 4.21, 32.68], [4.59, 4.31, 32.6], [6.07, 6.38, 32.69], [3.66, 3.08, 30.69], [5.85, 2.91, 30.59], [-1.53, 5.06, 30.85], [6.5, 4.21, 29.06], [4.38, 4.25, 29.03], [5.81, 6.26, 29.12], [0.56, 1.78, 46.83], [7.17, 1.88, 47.15], [-0.16, 3.85, 47.09], [6.4, 0.79, 45.51], [-0.2, 0.71, 45.27], [1.27, 2.79, 45.25], [0.77, 2.08, 43.33], [7.48, 2.32, 43.33], [0.22, 4.38, 43.48], [6.61, 1.09, 41.63], [-0.06, 0.91, 41.63], [1.4, 2.97, 41.63], [0.8, 2.12, 39.84], [7.46, 2.29, 39.84], [0.2, 4.34, 39.84], [6.61, 1.09, 38.05], [-0.06, 0.91, 38.05], [1.4, 2.97, 38.05], [0.8, 2.12, 36.25], [7.46, 2.29, 36.25], [0.2, 4.34, 36.25], [6.61, 1.09, 34.46], [-0.06, 0.91, 34.46], [1.4, 2.97, 34.46], [0.81, 2.16, 32.68], [7.45, 2.28, 32.61], [0.19, 4.36, 32.65], [6.52, 1.0, 30.88], [-0.16, 0.95, 30.63], [1.42, 2.94, 30.86], [0.79, 1.94, 29.1], [7.46, 2.25, 28.26], [0.04, 4.12, 29.1], [3.46, 5.89, 46.83], [1.36, 5.99, 47.15], [2.75, 7.96, 47.09], [0.58, 4.9, 45.51], [2.71, 4.83, 45.27], [4.18, 6.9, 45.25], [3.68, 6.19, 43.33], [1.67, 6.43, 43.33], [6.03, 0.26, 43.48], [0.79, 5.2, 41.63], [2.85, 5.03, 41.63], [4.3, 7.08, 41.63], [3.7, 6.23, 39.84], [1.64, 6.4, 39.84], [6.01, 0.23, 39.84], [0.79, 5.2, 38.05], [2.85, 5.03, 38.05], [4.3, 7.08, 38.05], [3.7, 6.23, 36.25], [1.64, 6.4, 36.25], [6.01, 0.23, 36.25], [0.79, 5.2, 34.46], [2.85, 5.03, 34.46], [4.3, 7.08, 34.46], [3.69, 6.17, 32.73], [1.66, 6.42, 32.76], [5.95, 0.27, 32.68], [0.72, 5.13, 30.74], [2.84, 5.04, 30.87], [4.35, 7.11, 31.03], [3.73, 6.22, 29.31], [1.52, 6.3, 29.1], [6.02, 0.06, 29.1], [0.56, 7.95, 46.83], [-1.55, 8.05, 47.15], [2.75, 1.79, 47.09], [-2.33, 6.95, 45.51], [-0.2, 6.88, 45.27], [4.18, 0.73, 45.25], [3.68, 0.03, 43.33], [1.67, 0.27, 43.33], [3.12, 2.32, 43.48], [-2.12, 7.25, 41.63], [-0.06, 7.08, 41.63], [4.3, 0.91, 41.63], [3.7, 0.06, 39.84], [1.64, 0.23, 39.84], [3.1, 2.29, 39.84], [-2.12, 7.25, 38.05], [-0.06, 7.08, 38.05], [4.3, 0.91, 38.05], [3.7, 0.06, 36.25], [1.64, 0.23, 36.25], [3.1, 2.29, 36.25], [-2.12, 7.25, 34.46], [-0.06, 7.08, 34.46], [4.3, 0.91, 34.46], [3.66, 0.05, 32.68], [1.59, 0.27, 32.6], [3.11, 2.31, 32.66], [-2.13, 7.2, 30.76], [-0.03, 7.07, 30.94], [4.29, 0.94, 30.87], [3.65, 0.01, 29.17], [1.62, 0.02, 29.07], [2.94, 2.14, 29.04]], "relaxed_positions_A": [[3.47, 3.19, 6.61], [1.59, 1.89, 6.9], [2.06, 4.57, 7.21], [1.92, 7.92, 7.29], [-1.05, 3.58, 7.43], [2.67, 0.12, 7.76], [6.58, 5.4, 7.8], [4.86, 4.26, 7.95], [3.65, 1.93, 8.4], [5.26, 7.29, 8.67], [0.71, 3.27, 8.41], [2.71, 6.47, 8.53], [5.87, 1.79, 8.89], [0.63, 5.91, 9.05], [5.8, 8.16, 9.92], [2.39, 8.22, 9.99], [6.92, 5.02, 9.89], [1.66, 0.06, 9.82], [8.1, 1.47, 9.93], [5.29, 2.65, 10.76], [-0.1, 6.06, 10.98], [5.06, 4.82, 11.06], [2.81, 2.0, 11.29], [5.4, 7.44, 11.34], [0.61, 4.08, 11.56], [2.28, 6.17, 11.81], [2.86, 8.16, 12.1], [-0.75, 2.69, 12.31], [3.64, 0.46, 12.45], [6.44, 4.75, 12.64], [3.53, 3.5, 12.69], [1.15, 1.62, 12.75], [-1.99, 7.75, 13.45], [2.15, 4.82, 13.55], [4.05, 5.73, 14.25], [7.94, 0.39, 14.3], [-0.58, 3.54, 14.35], [2.13, 7.7, 14.54], [5.69, 4.3, 14.69], [3.83, 1.31, 14.89], [2.13, 0.14, 15.21], [6.55, 6.06, 15.4], [2.36, 3.33, 15.71], [3.83, 7.39, 15.71], [-0.04, 2.27, 15.92], [-0.04, 6.02, 16.03], [6.55, 1.7, 16.2], [2.91, 4.11, 17.06], [-0.53, 4.11, 17.06], [4.05, 0.87, 17.06], [4.56, 4.11, 17.06], [2.36, 5.67, 17.06], [-0.58, 6.74, 17.92], [5.69, 1.96, 18.08], [2.15, 0.71, 18.2], [5.69, 6.07, 18.4], [2.36, 3.33, 18.4], [3.53, 8.19, 18.71], [-0.58, 2.05, 18.9], [-0.04, 4.04, 19.22], [2.15, 6.8, 19.43], [6.55, 4.57, 19.58], [3.53, 0.64, 19.76], [-2.28, 7.62, 19.81], [4.05, 5.73, 19.87], [3.83, 3.64, 20.57], [7.97, 0.71, 20.67], [1.15, 1.62, 21.37], [2.13, 4.5, 21.42], [2.33, 7.65, 21.47], [-0.78, 3.58, 21.66], [2.78, 0.19, 21.81], [6.73, 5.42, 22.01], [5.07, 4.2, 22.33], [3.56, 1.93, 22.66], [5.15, 7.36, 22.72], [0.93, 3.24, 22.81], [2.82, 6.41, 23.07], [5.72, 1.86, 23.18], [0.69, 5.99, 23.35], [5.72, 8.21, 24.01], [2.43, 8.15, 24.38], [-1.7, 5.04, 24.2], [-1.36, 8.2, 23.92], [8.12, 1.54, 23.88], [5.47, 2.64, 25.08], [-0.35, 6.38, 25.13], [5.05, 4.87, 25.44], [2.95, 1.56, 25.71], [5.27, 7.52, 25.4], [0.55, 4.58, 25.95], [3.44, 6.23, 27.11], [6.24, 0.05, 26.57], [-0.88, 2.88, 26.18], [4.01, 0.28, 27.12], [6.49, 4.52, 26.98], [3.25, 3.63, 25.94], [1.19, 2.06, 26.98], [2.01, 4.4, 27.49], [6.37, 3.84, 46.82], [4.26, 3.94, 47.15], [5.66, 5.91, 47.08], [3.49, 2.84, 45.5], [5.62, 2.77, 45.27], [-1.63, 4.85, 45.25], [6.58, 4.14, 43.32], [4.57, 4.38, 43.33], [6.03, 6.43, 43.47], [3.7, 3.14, 41.63], [5.76, 2.97, 41.63], [-1.51, 5.02, 41.63], [6.61, 4.17, 39.83], [4.55, 4.34, 39.83], [6.01, 6.4, 39.83], [3.7, 3.14, 38.04], [5.76, 2.97, 38.04], [-1.51, 5.02, 38.04], [6.61, 4.17, 36.25], [4.55, 4.34, 36.25], [6.01, 6.4, 36.25], [3.7, 3.14, 34.45], [5.76, 2.97, 34.45], [-1.51, 5.02, 34.45], [6.63, 4.2, 32.67], [4.59, 4.31, 32.59], [6.07, 6.37, 32.68], [3.66, 3.08, 30.69], [5.86, 2.91, 30.59], [-1.53, 5.06, 30.84], [6.5, 4.21, 29.06], [4.4, 4.25, 29.04], [5.81, 6.27, 29.1], [0.56, 1.78, 46.82], [7.17, 1.88, 47.15], [-0.16, 3.85, 47.08], [6.4, 0.79, 45.5], [-0.2, 0.72, 45.27], [1.27, 2.79, 45.25], [0.77, 2.09, 43.32], [7.48, 2.32, 43.33], [0.22, 4.38, 43.47], [6.61, 1.09, 41.63], [-0.06, 0.92, 41.63], [1.4, 2.97, 41.63], [0.8, 2.12, 39.83], [7.46, 2.29, 39.83], [0.2, 4.35, 39.83], [6.61, 1.09, 38.04], [-0.06, 0.92, 38.04], [1.4, 2.97, 38.04], [0.8, 2.12, 36.25], [7.46, 2.29, 36.25], [0.2, 4.35, 36.25], [6.61, 1.09, 34.45], [-0.06, 0.92, 34.45], [1.4, 2.97, 34.45], [0.81, 2.16, 32.67], [7.44, 2.27, 32.61], [0.19, 4.35, 32.64], [6.52, 0.99, 30.88], [-0.16, 0.96, 30.63], [1.42, 2.94, 30.84], [0.8, 1.94, 29.1], [7.48, 2.26, 28.26], [0.04, 4.14, 29.09], [3.46, 5.89, 46.82], [1.36, 6.0, 47.15], [2.75, 7.96, 47.08], [0.58, 4.9, 45.5], [2.71, 4.83, 45.27], [4.18, 6.9, 45.25], [3.68, 6.2, 43.32], [1.67, 6.44, 43.33], [6.03, 0.27, 43.47], [0.79, 5.2, 41.63], [2.85, 5.03, 41.63], [4.3, 7.08, 41.63], [3.7, 6.23, 39.83], [1.64, 6.4, 39.83], [6.01, 0.24, 39.83], [0.79, 5.2, 38.04], [2.85, 5.03, 38.04], [4.3, 7.08, 38.04], [3.7, 6.23, 36.25], [1.64, 6.4, 36.25], [6.01, 0.24, 36.25], [0.79, 5.2, 34.45], [2.85, 5.03, 34.45], [4.3, 7.08, 34.45], [3.69, 6.17, 32.72], [1.66, 6.41, 32.74], [5.94, 0.25, 32.67], [0.72, 5.14, 30.74], [2.84, 5.04, 30.87], [4.34, 7.11, 31.02], [3.73, 6.22, 29.31], [1.52, 6.31, 29.1], [6.03, 0.07, 29.08], [0.56, 7.95, 46.82], [-1.55, 8.05, 47.15], [2.75, 1.8, 47.08], [-2.32, 6.95, 45.5], [-0.2, 6.88, 45.27], [4.18, 0.74, 45.25], [3.68, 0.03, 43.32], [1.67, 0.27, 43.33], [3.12, 2.32, 43.47], [-2.11, 7.26, 41.63], [-0.06, 7.08, 41.63], [4.3, 0.91, 41.63], [3.7, 0.06, 39.83], [1.64, 0.23, 39.83], [3.1, 2.29, 39.83], [-2.11, 7.26, 38.04], [-0.06, 7.08, 38.04], [4.3, 0.91, 38.04], [3.7, 0.06, 36.25], [1.64, 0.23, 36.25], [3.1, 2.29, 36.25], [-2.11, 7.26, 34.45], [-0.06, 7.08, 34.45], [4.3, 0.91, 34.45], [3.66, 0.05, 32.68], [1.58, 0.27, 32.6], [3.1, 2.31, 32.65], [-2.13, 7.2, 30.76], [-0.04, 7.07, 30.95], [4.3, 0.94, 30.87], [3.65, 0.02, 29.17], [1.62, 0.03, 29.09], [2.95, 2.14, 29.02]], "largest_force_eV_per_A": 0.079}, "notes_on_the_results": {"warnings": ["Bi₁₂SiO₂₀'s bare levels, and so the dipole, are those of its partly filled plane, and may be far from a real surface's. So may the line-up, where the crystals hardly bond.", "The joined cell has rearranged, moving an atom of O in Bi₁₂SiO₂₀ by 1.6 Å, and another search could end elsewhere.", "The comparison with measurements had no search of the whole zone, and took every spin–orbit shift from r²SCAN, so it doesn't test how the edges of Bi₁₂SiO₂₀ are found here."]}, "run_times": ["structure search with the learned potential PET-MAD and D3 (231 atoms): 760 s on 16 vCPUs (AMD EPYC).", "r²SCAN+rVV10 potentials and edges of a bulk crystal in our DFT code, 2 runs (6 to 33 atoms): 4 to 11 s each on 16 vCPUs (AMD EPYC).", "HSE06 band edges of a bulk crystal in our DFT code (33 atoms): 18 s on 60 vCPUs (AMD EPYC).", "HSE06 band edges of a bulk crystal in our DFT code (6 atoms): 7 s on 16 vCPUs (AMD EPYC).", "r²SCAN+rVV10 relaxation of a slab in our DFT code, 3 runs (99 to 231 atoms): 69 to 769 s each on 16 vCPUs (AMD EPYC, Intel Xeon).", "r²SCAN+rVV10 single point of a slab in our DFT code (231 atoms): 468 s on 60 vCPUs (Intel Xeon).", "r²SCAN+rVV10 single point of a slab in our DFT code, 2 runs (99 to 132 atoms): 117 to 173 s each on 16 vCPUs (AMD EPYC).", "HSE06 band edges of Bi₁₂SiO₂₀, at listed points and over the zone, in our DFT code (33 atoms): 38 s on 16 vCPUs (AMD EPYC).", "HSE06 band edges of Bi₁₂SiO₂₀ over the zone, without and with spin–orbit coupling, each started from r²SCAN, in our DFT code (33 atoms): 369 s on 16 vCPUs (Intel Xeon).", "HSE06 band edges of HfO₂, at listed points and over the zone, in our DFT code (6 atoms): 7 s on 16 vCPUs (AMD EPYC)."]}